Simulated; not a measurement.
{"property": "nucleation of a metal on a surface: a small cluster, flat against heaped", "metal": "Ru", "atoms": 2, "substrate": "α-cristobalite SiO₂(101) with 4.9 Cl per nm²", "series": ["Ru clusters on α-cristobalite SiO₂(101) with 4.9 Cl per nm², by the number of atoms", "Clusters of 2 atoms on α-cristobalite SiO₂(101) with 4.9 Cl per nm², by the metal", "Clusters of 2 Ru atoms, by the substrate"], "slab": "The slab was cut from the bulk crystal, with two sheets of tetrahedra. Its lowest layers are held at the bulk's places, and their cut bonds are capped with H. Its top was annealed with the learned potential PET-MAD-S 1.6, and r²SCAN+rVV10 then chose among several forms. Its cell has 104 atoms.", "method": "Plane-wave PAW DFT, with a dipole correction, a 2×2 k-mesh and 0.03 eV of Gaussian smearing, from which the energies are extrapolated to none. r²SCAN+rVV10 (cutoff 570 eV) chose the structures. PBEsol (510 eV) and rev-vdW-DF2 (510 eV) relaxed those again wherever they give a value, with no wider search. All are on r²SCAN+rVV10's lattice. HSE06+D3(BJ) (510 eV) gives single points on r²SCAN+rVV10's structures. In the DFT code each final energy had a search for lower electronic states with collinear spins, which doesn't try every magnetic order. There is no spin–orbit, zero-point or thermal term, and no vibrations were calculated. The free atom is in each method's lowest state, which needn't be the real atom's.", "search": "The learned potentials PET-MAD-S v1.6.0 and PET-OMat-S v1.0.0 (with D3) and a third one relaxed 350 random, grown and altered starts, and any that split or came within 4.3 Å of its periodic image was dropped. r²SCAN+rVV10 at 450 eV on a 1×1 k-mesh shifted off Γ began to relax 20 of their low structures, and went on with 12, of which 5 had the full settings. A potential also chose some of the relaxations' steps, but every structure here ends on DFT's own forces (at most 0.06 eV/Å, or 0.08 in the other relaxed methods).", "definitions": "A cluster is heaped if an atom sits on top of others, or stands over 1.2 Å above one and clearly further from the slab, so an upright one counts. Any other is called flat, and can be tilted, puckered or even three-dimensional. Either may be a saddle. One under which a bond of the slab has parted counts apart, as reacted. Reactions, alloying and defects weren't searched for. But for their difference, the energies are of the lower of flat and heaped, and a positive binding is a gain.", "known_errors": "This method missed our own marks against measurements. In r²SCAN+rVV10, dimers' binding on metals had a median error of 47% (0.09 eV; always guessing the measured median gives 34%), too strong in 6 of 14, with the right sign in 10 of 11 changes over 0.1 eV. Lone atoms' binding, nearly all on metals, had a median error of 26% (0.53 eV; always guessing the measured median gives 15%), too strong in 21 of 26, with the right sign in 48 of 62 changes over 0.1 eV. Whether the flat cluster of six is the lower gave the observed wetting in 50 of 59 pairs, and wrongly said 'wets' in 9 and 'does not wet' in 0, while guessing that metals alone are wetted gets 50. No nitride, silica or passivated face was among these. A search of twice the effort from another seed, on 25 random pairs of this sort, ended over 0.1 eV lower for 8 of 129 structures and as much higher for 1 (by at most 1.2 eV, or 11% of that one's binding against free atoms). It found 6 forms that the first hadn't, and missed 3. With a denser mesh (and a metal one layer thicker) or a wider sheet, the binding per atom of 12 clusters of four against free atoms moved by at most 0.09 eV (2%). Heaped less flat moved by at most 0.11 eV (10% of its mean size), but for one case whose new search missed the lowest heap, by 2.0 eV.", "doubts": ["Some of these results are doubtful; see the notes after them."], "energies_eV": {"heaped less flat, for the whole cluster (positive if flat is lower)": {"r²SCAN+rVV10": 0.29, "rev-vdW-DF2": 0.1, "HSE06+D3(BJ)": 0.26}, "binding per atom, against lone adatoms": {"r²SCAN+rVV10": 0.88, "rev-vdW-DF2": 1.1, "HSE06+D3(BJ)": 0.62}, "binding of the last atom, against a lone adatom": {"r²SCAN+rVV10": 1.76, "rev-vdW-DF2": 2.2, "HSE06+D3(BJ)": 1.24}, "energy per atom over the bulk metal": {"r²SCAN+rVV10": 4.88, "rev-vdW-DF2": 4.96}, "binding per atom, against free atoms": {"r²SCAN+rVV10": 1.79, "rev-vdW-DF2": 2.2, "HSE06+D3(BJ)": 1.4}}, "agreement_on_the_sign": {"heaped less flat, for the whole cluster (positive if flat is lower)": "all 3 methods agree", "binding per atom, against lone adatoms": "all 3 methods agree"}, "changes_of_form": ["In PBEsol the flat cluster reacted with the surface.", "Of the flat structures that r²SCAN+rVV10 followed, 5 reacted with the surface. So the one that is given may be barely stable, or a saddle.", "The methods' values for the flat cluster are of unlike magnetic states, whose atoms' moments sum to 3.9 μB in r²SCAN+rVV10, 0.0 μB in PBEsol, 3.9 μB in rev-vdW-DF2 and 3.9 μB in HSE06+D3(BJ)."], "reacted_over_the_lowest_intact_in_r²SCAN+rVV10_eV": -2.43, "structures_in_r²SCAN+rVV10": {"surface_cell_ang": [[12.86, 0.0], [-2.05, 12.69]], "flat": {"shape": "a line", "raised_atoms": 0, "distances_between_neighbours_ang": [2.15], "each_atom's_nearest_in_the_slab_ang": ["Cl 2.39", "Cl 2.75, O 2.85"], "heights_over_the_clean_slab's_highest_atom_but_H_ang": [0.61, 0.54], "largest_move_of_a_slab_atom_but_H_ang": 0.2, "bader_charge_e": 0.07, "atoms'_Hirshfeld_moments_muB": [1.6, 2.3], "moment_of_the_cell_muB": 4.0, "highest_filled_and_lowest_empty_level_on_the_mesh_from_the_vacuum_eV": [-4.19, -3.22], "binding_within_the_cluster_lifted_off_and_frozen_eV": 2.79, "binding_of_that_frozen_cluster_to_the_slab_eV": 0.79, "distance_to_its_periodic_image_ang": 10.7, "atoms_from_its_middle_ang": ["Ru 1.07 0.05 0.04", "Ru -1.07 -0.05 -0.04"], "nearest_slab_atoms_ang": ["Cl 1.79 2.07 -1.03", "Cl -3.70 -0.70 -0.53", "O -2.22 0.87 -2.48", "Si 1.74 1.30 -2.95"]}, "heaped": {"shape": "a line", "raised_atoms": 1, "distances_between_neighbours_ang": [2.1], "each_atom's_nearest_in_the_slab_ang": ["Cl 3.84", "Cl 2.79"], "heights_over_the_clean_slab's_highest_atom_but_H_ang": [2.25, 0.89], "largest_move_of_a_slab_atom_but_H_ang": 0.07, "bader_charge_e": 0.05, "atoms'_Hirshfeld_moments_muB": [2.3, 1.7], "moment_of_the_cell_muB": 4.0, "highest_filled_and_lowest_empty_level_on_the_mesh_from_the_vacuum_eV": [-4.61, -3.84], "binding_within_the_cluster_lifted_off_and_frozen_eV": 2.8, "binding_of_that_frozen_cluster_to_the_slab_eV": 0.48, "distance_to_its_periodic_image_ang": 11.4, "atoms_from_its_middle_ang": ["Ru -0.02 -0.80 0.68", "Ru 0.02 0.80 -0.68"], "nearest_slab_atoms_ang": ["Cl -0.67 3.15 -2.03"]}, "reacted": {"shape": "a line", "distances_between_neighbours_ang": [2.23], "each_atom's_nearest_in_the_slab_ang": ["O 2.19, Cl 2.22", "Si 2.24"], "heights_over_the_clean_slab's_highest_atom_but_H_ang": [0.21, 0.31], "slab_bonds_parted": {"Cl–Si": 1}, "largest_move_of_a_slab_atom_but_H_ang": 3.71, "bader_charge_e": 0.39, "atoms'_Hirshfeld_moments_muB": [2.0, 1.8], "moment_of_the_cell_muB": 4.0, "highest_filled_and_lowest_empty_level_on_the_mesh_from_the_vacuum_eV": [-5.41, -3.78], "distance_to_its_periodic_image_ang": 11.1, "atoms_from_its_middle_ang": ["Ru 0.92 0.63 -0.05", "Ru -0.92 -0.63 0.05"], "nearest_slab_atoms_ang": ["O 0.37 1.19 -2.09", "Cl 1.66 0.20 2.00", "Si -1.03 0.19 -2.04", "O -0.81 -0.84 -3.31"]}}, "states_in_HSE06+D3(BJ)": {"flat": {"moment_of_the_cell_muB": 4.0, "highest_filled_and_lowest_empty_level_on_the_mesh_from_the_vacuum_eV": [-4.2, -2.64]}, "heaped": {"moment_of_the_cell_muB": 4.0, "highest_filled_and_lowest_empty_level_on_the_mesh_from_the_vacuum_eV": [-4.59, -3.24]}, "clean slab": {"band_edges_from_the_vacuum_on_a_2x2_mesh_through_Gamma_eV": [-9.26, -1.52]}, "D3's_part_of_heaped_less_flat_which_can_jump_with_coordination_eV": 0.23}, "lone_adatom": {"binding_against_the_free_atom_eV": {"r²SCAN+rVV10": 0.91, "PBEsol": 1.54, "rev-vdW-DF2": 1.1, "HSE06+D3(BJ)": 0.78}, "in_r²SCAN+rVV10": {"each_atom's_nearest_in_the_slab_ang": ["Si 2.36, Cl 2.43, Cl 2.53, O 2.57"], "heights_over_the_clean_slab's_highest_atom_but_H_ang": [-0.04], "largest_move_of_a_slab_atom_but_H_ang": 0.96, "bader_charge_e": 0.1, "atoms'_Hirshfeld_moments_muB": [1.9], "moment_of_the_cell_muB": 2.0, "highest_filled_and_lowest_empty_level_on_the_mesh_from_the_vacuum_eV": [-4.47, -2.89]}}, "free_atom's_unpaired_electrons": {"r²SCAN+rVV10": 4.0, "PBEsol": 4.0, "rev-vdW-DF2": 4.0, "HSE06+D3(BJ)": 4.0}, "bulk_metal_cohesive_energy_eV": {"r²SCAN+rVV10": 6.67, "PBEsol": 7.77, "rev-vdW-DF2": 7.16}, "clean_slab_in_r²SCAN+rVV10": {"band_edges_from_the_vacuum_on_a_2x2_mesh_through_Gamma_eV": [-8.56, -1.8]}, "notes_on_the_results": {"doubts": ["Under the lone adatom, a slab atom over 4.5 Å away moved by 0.5 Å, so its energy may include a change of the surface itself.", "With 1 and 2 Ru a reacted structure lies lower in r²SCAN+rVV10, so the intact ones that the energies use are only metastable."]}, "run_times": ["relaxations with a learned potential, and not DFT, 6 runs (105 to 106 atoms): 1 to 12 s each on one shared H100.", "search for a cluster's structures on the learned potential PET-MAD-S v1.6.0, 2 runs (105 to 106 atoms): 192 to 630 s each on 8 vCPUs (AMD EPYC, Intel Xeon).", "search for a cluster's structures on the learned potential PET-OMat-S v1.0.0, 2 runs (105 to 106 atoms): 209 to 906 s each on 8 vCPUs (AMD EPYC, Intel Xeon).", "r²SCAN+rVV10 points of a first look at a cluster, in the DFT code, 16 runs (105 to 106 atoms): 223 to 1,462 s each on 8 vCPUs (AMD EPYC 9755, Intel Xeon).", "r²SCAN+rVV10 points of a first look at a cluster (first steps chosen on PET-MAD-S v1.6.0, corrected to them), in the DFT code, 7 runs (105 to 106 atoms): 386 to 745 s each on 8 vCPUs (AMD EPYC 9755, Intel Xeon).", "r²SCAN+rVV10 points of a first look at a cluster (first steps chosen on PET-OMat-S v1.0.0, corrected to them), in the DFT code, 8 runs (105 to 106 atoms): 311 to 1,592 s each on 8 vCPUs (AMD EPYC 9755, Intel Xeon).", "r²SCAN+rVV10 points that relax a cluster (first steps chosen on PET-MAD-S v1.6.0, corrected to them), in the DFT code, 4 runs (106 atoms): 884 to 2,703 s each on 8 vCPUs (AMD EPYC 9755, Intel Xeon).", "r²SCAN+rVV10 points that relax a cluster (first steps chosen on PET-OMat-S v1.0.0, corrected to them), in the DFT code, 6 runs (105 to 106 atoms): 274 to 2,355 s each on 8 vCPUs (AMD EPYC 9755, Intel Xeon).", "r²SCAN+rVV10 points that relax a cluster, in the DFT code, 7 runs (105 to 106 atoms): 303 to 3,118 s each on 8 vCPUs (AMD EPYC 9755, Intel Xeon).", "r²SCAN+rVV10 points that relax a cluster, with the search for lower states, in the DFT code, 6 runs (105 to 106 atoms): 499 to 3,583 s each on 16 vCPUs (AMD EPYC, AMD EPYC 9755, Intel Xeon, Intel Xeon 6975P-C).", "r²SCAN+rVV10 points that relax a cluster, with the search for lower states (first steps chosen on PET-OMat-S v1.0.0, corrected to them), in the DFT code, 2 runs (105 to 106 atoms): 291 to 5,054 s each on 16 vCPUs (AMD EPYC 9755, Intel Xeon 6975P-C).", "PBEsol points that relax a cluster, with the search for lower states, in the DFT code, 5 runs (105 to 106 atoms): 296 to 1,165 s each on 16 vCPUs (AMD EPYC 9755, Intel Xeon).", "rev-vdW-DF2 points that relax a cluster, with the search for lower states, in the DFT code, 3 runs (105 to 106 atoms): 216 to 667 s each on 16 vCPUs (Intel Xeon).", "HSE06+D3(BJ) single point of a cluster on its slab, with the search for lower states, in the DFT code, 2 runs (106 atoms): 262 to 288 s each on one H100.", "r²SCAN+rVV10 single points of a cluster lifted off its slab, with the search for lower states, in the DFT code, 2 runs (2 atoms): 139 to 169 s each on 8 vCPUs (AMD EPYC 9755).", "r²SCAN+rVV10 relaxation of a clean slab (104 atoms): 277 s on 16 vCPUs (AMD EPYC).", "test of whether clusters break a slab's bonds, on the learned potential PET-MAD-S v1.6.0 (108 atoms): 288 s on 4 vCPUs (AMD EPYC).", "test of whether clusters break a slab's bonds, on the learned potential PET-OMat-S v1.0.0 (108 atoms): 280 s on 4 vCPUs (AMD EPYC).", "drawing of a cluster's random starts, 14 runs (105 to 110 atoms): 2 to 4 s each on 4 vCPUs (AMD EPYC, Intel Xeon).", "PBEsol relaxation of a clean slab, 2 runs (104 atoms): 86 to 239 s each on 16 vCPUs (AMD EPYC 9755, Intel Xeon 6975P-C).", "rev-vdW-DF2 relaxation of a clean slab, 2 runs (104 atoms): 60 to 262 s each on 16 vCPUs (AMD EPYC, Intel Xeon 6975P-C).", "HSE06+D3(BJ) single point of a cluster on its slab, with the search for lower states, in the DFT code (105 atoms): 2,883 s on 32 vCPUs (AMD EPYC 9755).", "r²SCAN+rVV10 single point of a clean slab, with the search for lower states, in the DFT code (104 atoms): 263 s on 16 vCPUs (Intel Xeon 6975P-C).", "r²SCAN+rVV10 states of a free atom in the DFT code (1 atoms): 60 s on 8 vCPUs (AMD EPYC).", "r²SCAN+rVV10 relaxation of a bulk metal in the DFT code (2 atoms): 21 s on 8 vCPUs (AMD EPYC).", "r²SCAN+rVV10 single point of a clean slab, for its band edges, in the DFT code (104 atoms): 12 s on 32 vCPUs (AMD EPYC).", "PBEsol single point of a clean slab, with the search for lower states, in the DFT code (104 atoms): 112 s on 16 vCPUs (Intel Xeon).", "PBEsol states of a free atom in the DFT code (1 atoms): 14 s on 8 vCPUs (AMD EPYC).", "PBEsol relaxation of a bulk metal in the DFT code (2 atoms): 10 s on 8 vCPUs (AMD EPYC).", "rev-vdW-DF2 single point of a clean slab, with the search for lower states, in the DFT code (104 atoms): 157 s on 16 vCPUs (AMD EPYC 9755).", "rev-vdW-DF2 states of a free atom in the DFT code (1 atoms): 30 s on 8 vCPUs (AMD EPYC).", "rev-vdW-DF2 relaxation of a bulk metal in the DFT code (2 atoms): 11 s on 8 vCPUs (AMD EPYC).", "HSE06+D3(BJ) single point of a clean slab, with the search for lower states, in the DFT code (104 atoms): 1,177 s on 32 vCPUs (AMD EPYC 9755).", "HSE06+D3(BJ) states of a free atom in the DFT code (1 atoms): 48 s on 8 vCPUs (AMD EPYC).", "HSE06+D3(BJ) single point of a clean slab, for its band edges, in the DFT code (104 atoms): 167 s on 32 vCPUs (AMD EPYC 9755)."]}